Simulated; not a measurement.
{"material": "Fm-3m PbS(111) on Pmn2₁ Cu₃AsS₄(010)", "family": "junctions of semiconductors and insulators", "design": {"substrate": "Cu3AsS4", "film": "PbS", "fit": 1}, "method": "One abrupt interface between two stoichiometric slabs in vacuum, at 0 K, with the film strained to the substrate. Indices are on the axes of each space group's standard setting. Each crystal was relaxed beforehand in r²SCAN+rVV10 in VASP. The learned potential PET-MAD ranked its faces and endings, and with D3 chose the arrangement, and but for magnetic metals and some other magnets set the film's thinning and inner displacements and each slab's far face, which DFT holds as they are. r²SCAN+rVV10 in our DFT code (PAW, 480 eV, dipole correction) relaxed up to 6 Å on each side of the interface, and the same atoms of each slab alone, for up to three pairs of endings. The values are those of the pair with the highest work of separation less the cost of its two cuts, which is the potential's less what the bare slabs gain in DFT. Band edges are those of the unstrained bulk crystals in HSE06, plus any spin–orbit shift, lined up by the atoms' potentials in each slab's middle, and followed to the interface along any field there. The spin–orbit shifts of Cu₃AsS₄ and PbS are HSE06's own, on that build. They're how far the whole zone's edges move, against the mean potential, when the coupling is turned on.", "check_against_measurements": {"summary": "The valence offsets were compared with published measurements on 103 pairs, whatever face was measured, and the conduction offsets on 40, many of them derived from measured gaps. They were 0.91 and 0.93 eV off (root mean square). Half of the valence offsets were within 0.38 eV, but 19 missed by over 1 eV, and the worst by 3.9 eV. Sorted afterwards, those with a face that is said to be made neutral by a partly filled plane, or with a warning of a field, did no better than predicting no change, and those with a gap of over 6 eV were about 1.2 eV off. The work and the dipole are unchecked. About a fifth of the library was added after this comparison: most of its magnets, ordered alloys and semimetals, every crystal of over 24 atoms, and those with Pr, Nd or a noble gas.", "properties": {"valence offset": {"bar": "missed, with a mean error in a change of 0.92 eV, against a bar of 0.35 and 1.76 for predicting no change", "least_change_taken_as_resolved": "0.95 eV"}, "conduction offset": {"bar": "missed, with a mean error in a change of 0.70 eV, against a bar of 0.35 and 1.42 for predicting no change", "least_change_taken_as_resolved": "0.95 eV"}}}, "known_limit": "Our DFT code often warns that a k-mesh, which is shifted off Γ, lacks the crystal's symmetry. For 107 bulk crystals with that warning, the HSE06 gaps were within 0.1 eV of VASP's. Its effect on the slabs is untested.", "warnings": ["Nothing tests how far the two crystals would react in time, or whether this interface could be grown. Other faces, endings or oxygen contents can give very different values."], "caution": "Some of these results are doubtful; see the notes after them.", "substrate": {"formula": "Cu3AsS4", "space_group": "Pmn2_1", "lattice_lengths_A": [7.335, 6.383, 6.107], "face": "(010)", "cells_in_the_ending": 1, "outer_planes_before_relaxing": "Cu₂S₂, CuAsS₂ at 1.1 Å", "on_the_relaxed_bare_face": "each element's outermost atom lies at a depth of 0.0 Å for S, 0.7 Å for Cu and 1.1 Å for As", "hse06_gap_eV": 0.97, "r2scan_rvv10_gap_without_spin_orbit_coupling_eV": 0.2, "spin_orbit_coupling_included": true, "bare_ionisation_energy_eV": 5.6, "bare_electron_affinity_eV": 4.63}, "film": {"formula": "PbS", "space_group": "Fm-3m", "lattice_lengths_A": [5.944, 5.944, 5.944], "face": "(111)", "cells_in_the_ending": 2, "outer_planes_before_relaxing": "Pb, S₂ at 1.7 Å", "on_the_relaxed_bare_face": "each element's outermost atom lies at a depth of 0.0 Å for Pb and 1.3 Å for S", "note": "The lattice lengths are the unstrained crystal's, and the bare levels the strained film's.", "hse06_gap_eV": 0.3, "r2scan_rvv10_gap_without_spin_orbit_coupling_eV": 0.59, "spin_orbit_coupling_included": true, "bare_ionisation_energy_eV": 4.0, "bare_electron_affinity_eV": 3.7}, "fit": "6 cells of PbS(111) on 2 of Cu₃AsS₄(010), with [1-21] along [100], in 89.6 Å² and 212 atoms; the film is strained by +0.8% and −3.1% in the plane and +1.6% along its normal", "values": {"valence_offset_eV": 0.92, "conduction_offset_eV": 0.25, "work_of_separation_J_per_m2": 0.28, "shortest_distance_across_A": 3.05, "interface_dipole_eV": -0.69, "alignment": "staggered (type II), with the lower conduction edge in Cu₃AsS₄ and the higher valence edge in PbS"}, "standard_errors": {"valence_offset_eV": 0.2, "conduction_offset_eV": 0.2, "interface_dipole_eV": 0.2}, "definitions": {"valence_offset_eV": "The film's valence edge less the substrate's.", "conduction_offset_eV": "The film's conduction edge less the substrate's.", "work_of_separation_J_per_m2": "The energy to part the interface into two relaxed slabs, with the film still strained.", "shortest_distance_across_A": "The shortest distance between an atom of the substrate and one of the film.", "interface_dipole_eV": "How far joining raises the film's levels against the substrate's, from where a common vacuum level puts them.", "standard_errors": "Rough allowances for tied endings, a field in a slab, charge in r²SCAN's bands or a semimetal's gap on the k-mesh. They aren't statistical, and leave out the method's own error."}, "search": ["the learned potential PET-MAD, with D3's dispersion, relaxed 32 placings, and has a work of separation of 0.37 J/m² for this one", "Cu₃AsS₄ ends, before relaxing and in one cell of its face, in Cu₂S₂, CuAsS₂ at 1.1 Å", "PbS(111) is made neutral by a partly filled outer plane, and ends, before relaxing and in 2 cells of its face, in Pb, S₂ at 1.7 Å"], "other_endings": [], "bonding": "shortest distance across 3.05 Å (Pb–S, the film's atom first); contacts within 1.17 times their covalent radii and 0.7 Å of both atoms' shortest: none", "structure": {"cell_A": [[0.0, 7.335, 0.0], [-12.215, 0.0, 0.0], [0.0, 0.0, 64.0]], "symbols": "S S Cu Cu S As Cu S S Cu As S Cu Cu S S S S Cu Cu S As Cu S S Cu As S Cu Cu S S S S Cu Cu S As Cu S S Cu As S Cu Cu S S S S Cu Cu S As Cu S S Cu As S Cu Cu S S S S Cu Cu S As Cu S S Cu As S Cu Cu S S S S Cu Cu S As Cu S S Cu As S Cu Cu S S S S Cu Cu S As Cu S S Cu As S Cu Cu S S S S Cu Cu S As Cu S S Cu As S Cu Cu S S Pb S S Pb Pb S S Pb Pb S S Pb Pb S S Pb Pb S S Pb Pb S S Pb Pb S S Pb Pb S S Pb Pb S S Pb Pb S S Pb Pb S S Pb Pb S S Pb Pb S S Pb Pb S S Pb Pb S S Pb Pb S S Pb Pb S S Pb Pb S S Pb Pb S S Pb Pb S S Pb Pb S S Pb", "substrate_atoms": 128, "positions_from_the_learned_potential_A": [[-5.44, 1.86, 7.14], [-5.44, 5.47, 7.14], [-3.38, 1.77, 7.86], [-3.38, 5.55, 7.86], [-2.28, 3.66, 8.12], [-6.14, 3.66, 8.22], [-12.14, 7.33, 8.35], [-2.23, 7.33, 8.46], [-5.35, 3.67, 10.34], [-3.08, 3.67, 10.29], [-3.07, 7.33, 10.54], [-5.31, 7.33, 10.52], [-0.04, 1.87, 11.46], [-0.05, 5.47, 11.47], [-2.3, 1.86, 11.53], [-2.3, 5.47, 11.53], [-5.35, 1.84, 13.59], [-5.35, 5.5, 13.59], [-3.1, 1.82, 13.65], [-3.1, 5.51, 13.65], [-2.24, 3.67, 14.64], [-6.11, 3.67, 14.66], [-0.01, 0.0, 14.74], [-2.27, 0.0, 14.74], [-5.33, 3.67, 16.75], [-3.06, 3.67, 16.76], [-3.05, 0.0, 16.83], [-5.29, 0.0, 16.86], [-0.04, 1.85, 17.84], [-0.04, 5.49, 17.84], [-2.3, 1.83, 17.9], [-2.3, 5.51, 17.9], [-5.35, 1.84, 19.98], [-5.35, 5.5, 19.98], [-3.1, 1.82, 20.04], [-3.1, 5.51, 20.04], [-2.24, 3.67, 21.02], [-6.11, 3.67, 21.05], [-0.01, 0.0, 21.12], [-2.27, 0.0, 21.13], [-5.33, 3.67, 23.14], [-3.06, 3.67, 23.14], [-3.05, 0.0, 23.22], [-5.29, 0.0, 23.24], [-0.04, 1.85, 24.23], [-0.04, 5.49, 24.23], [-2.3, 1.83, 24.29], [-2.3, 5.51, 24.29], [-5.36, 1.79, 26.36], [-5.36, 5.54, 26.36], [-3.1, 1.79, 26.41], [-3.11, 5.52, 26.4], [-2.25, 3.66, 27.34], [-6.12, 3.66, 27.33], [-0.02, 7.33, 27.63], [-2.29, 7.32, 27.51], [-5.26, 3.68, 29.42], [-2.97, 3.7, 29.5], [-3.09, 7.32, 29.61], [-5.34, 7.32, 29.8], [-0.25, 1.91, 30.1], [-0.28, 5.44, 30.1], [-2.35, 1.83, 30.67], [-2.36, 5.52, 30.74], [-11.55, 1.86, 7.14], [-11.54, 5.47, 7.14], [-9.49, 1.77, 7.86], [-9.49, 5.55, 7.86], [-8.39, 3.66, 8.12], [-0.03, 3.66, 8.22], [-6.03, 7.33, 8.35], [-8.33, 7.33, 8.46], [-11.46, 3.67, 10.34], [-9.18, 3.67, 10.29], [-9.17, 7.33, 10.54], [-11.42, 7.33, 10.52], [-6.15, 1.87, 11.46], [-6.15, 5.47, 11.47], [-8.41, 1.86, 11.53], [-8.41, 5.47, 11.53], [-11.46, 1.84, 13.59], [-11.46, 5.5, 13.59], [-9.2, 1.82, 13.65], [-9.2, 5.51, 13.65], [-8.34, 3.67, 14.64], [-12.21, 3.67, 14.66], [-6.11, 0.0, 14.74], [-8.38, 0.0, 14.74], [-11.44, 3.67, 16.75], [-9.17, 3.67, 16.76], [-9.16, 0.0, 16.83], [-11.4, 0.0, 16.86], [-6.15, 1.85, 17.84], [-6.15, 5.49, 17.84], [-8.41, 1.83, 17.9], [-8.41, 5.51, 17.9], [-11.46, 1.84, 19.98], [-11.46, 5.5, 19.98], [-9.2, 1.82, 20.04], [-9.2, 5.51, 20.04], [-8.34, 3.67, 21.02], [-12.21, 3.67, 21.05], [-6.11, 0.0, 21.12], [-8.38, 0.0, 21.13], [-11.44, 3.67, 23.14], [-9.17, 3.67, 23.14], [-9.16, 0.0, 23.22], [-11.4, 0.0, 23.24], [-6.15, 1.85, 24.23], [-6.15, 5.49, 24.23], [-8.41, 1.83, 24.29], [-8.41, 5.51, 24.29], [-11.46, 1.8, 26.36], [-11.46, 5.54, 26.36], [-9.2, 1.8, 26.41], [-9.2, 5.54, 26.41], [-8.36, 3.67, 27.36], [-0.01, 3.67, 27.34], [-6.13, 7.33, 27.62], [-8.4, 0.0, 27.54], [-11.36, 3.68, 29.43], [-9.05, 3.7, 29.54], [-9.18, 7.33, 29.65], [-11.44, 7.33, 29.8], [-6.36, 1.9, 30.12], [-6.4, 5.42, 30.12], [-8.46, 1.84, 30.73], [-8.48, 5.53, 30.78], [-2.37, 6.49, 56.86], [-0.34, 5.23, 55.54], [-2.38, 1.26, 55.29], [-0.34, 0.15, 53.64], [-2.37, 3.77, 53.66], [-2.38, 6.12, 51.84], [-0.34, 2.61, 51.97], [-2.37, 1.25, 50.15], [-0.34, 4.92, 50.15], [-0.34, 0.03, 48.4], [-2.37, 3.7, 48.4], [-0.34, 2.47, 46.66], [-2.37, 6.14, 46.66], [-2.37, 1.25, 44.92], [-0.34, 4.92, 44.92], [-2.37, 3.7, 43.17], [-0.34, 0.03, 43.17], [-0.34, 2.47, 41.43], [-2.37, 6.14, 41.43], [-0.34, 4.92, 39.69], [-2.37, 1.25, 39.69], [-2.37, 3.7, 38.06], [-0.32, 7.23, 37.92], [-2.37, 6.14, 36.16], [-0.32, 2.37, 36.22], [-0.27, 4.71, 34.46], [-2.37, 1.25, 34.64], [-2.36, 3.5, 33.15], [-6.44, 6.49, 56.86], [-4.41, 5.23, 55.54], [-6.45, 1.26, 55.29], [-4.41, 0.15, 53.64], [-6.44, 3.77, 53.66], [-6.45, 6.12, 51.84], [-4.41, 2.61, 51.97], [-6.44, 1.25, 50.15], [-4.41, 4.92, 50.15], [-4.41, 0.03, 48.4], [-6.44, 3.7, 48.4], [-4.41, 2.47, 46.66], [-6.44, 6.14, 46.66], [-6.44, 1.25, 44.92], [-4.41, 4.92, 44.92], [-6.44, 3.7, 43.17], [-4.41, 0.03, 43.17], [-4.41, 2.47, 41.43], [-6.44, 6.14, 41.43], [-4.41, 4.92, 39.69], [-6.44, 1.25, 39.69], [-6.46, 3.73, 38.04], [-4.43, 7.23, 37.92], [-6.44, 6.1, 36.17], [-4.42, 2.36, 36.22], [-4.46, 4.7, 34.44], [-6.43, 1.23, 34.56], [-6.43, 3.39, 33.0], [-10.51, 6.49, 56.86], [-8.48, 5.23, 55.54], [-10.52, 1.26, 55.29], [-8.48, 0.15, 53.64], [-10.51, 3.77, 53.66], [-10.52, 6.12, 51.84], [-8.48, 2.61, 51.97], [-10.52, 1.25, 50.15], [-8.48, 4.92, 50.15], [-8.48, 0.03, 48.4], [-10.52, 3.7, 48.4], [-8.48, 2.47, 46.66], [-10.52, 6.14, 46.66], [-10.52, 1.25, 44.92], [-8.48, 4.92, 44.92], [-10.52, 3.7, 43.17], [-8.48, 0.03, 43.17], [-8.48, 2.47, 41.43], [-10.52, 6.14, 41.43], [-8.48, 4.92, 39.69], [-10.52, 1.25, 39.69], [-10.5, 3.72, 38.04], [-8.47, 7.26, 37.97], [-10.5, 6.1, 36.16], [-8.48, 2.35, 36.17], [-8.48, 4.59, 34.34], [-10.53, 1.24, 34.56], [-10.52, 3.37, 32.96]], "relaxed_positions_A": [[-5.44, 1.86, 7.14], [-5.44, 5.47, 7.14], [-3.38, 1.77, 7.86], [-3.38, 5.55, 7.86], [-2.28, 3.66, 8.12], [-6.14, 3.66, 8.22], [-12.14, 7.33, 8.35], [-2.23, 7.33, 8.46], [-5.35, 3.67, 10.34], [-3.08, 3.67, 10.29], [-3.07, 7.33, 10.54], [-5.31, 7.33, 10.52], [-0.04, 1.87, 11.46], [-0.05, 5.47, 11.47], [-2.3, 1.86, 11.53], [-2.3, 5.47, 11.53], [-5.35, 1.84, 13.59], [-5.35, 5.5, 13.59], [-3.1, 1.82, 13.65], [-3.1, 5.51, 13.65], [-2.24, 3.67, 14.64], [-6.11, 3.67, 14.66], [-0.01, 0.0, 14.74], [-2.27, 0.0, 14.74], [-5.33, 3.67, 16.75], [-3.06, 3.67, 16.76], [-3.05, 0.0, 16.83], [-5.29, 0.0, 16.86], [-0.04, 1.85, 17.84], [-0.04, 5.49, 17.84], [-2.3, 1.83, 17.9], [-2.3, 5.51, 17.9], [-5.35, 1.84, 19.98], [-5.35, 5.5, 19.98], [-3.1, 1.82, 20.04], [-3.1, 5.51, 20.04], [-2.24, 3.67, 21.02], [-6.11, 3.67, 21.05], [-0.01, 0.0, 21.12], [-2.27, 0.0, 21.13], [-5.33, 3.67, 23.14], [-3.06, 3.67, 23.14], [-3.05, 0.0, 23.22], [-5.29, 0.0, 23.24], [-0.04, 1.85, 24.23], [-0.04, 5.49, 24.23], [-2.3, 1.83, 24.29], [-2.3, 5.51, 24.29], [-5.37, 1.8, 26.37], [-5.37, 5.54, 26.36], [-3.12, 1.8, 26.42], [-3.12, 5.51, 26.41], [-2.25, 3.66, 27.35], [-6.12, 3.67, 27.37], [-0.01, 7.34, 27.61], [-2.28, 7.32, 27.47], [-5.28, 3.67, 29.47], [-3.01, 3.68, 29.49], [-3.05, 7.31, 29.6], [-5.3, 7.33, 29.74], [-0.27, 1.87, 30.12], [-0.29, 5.46, 30.14], [-2.38, 1.82, 30.67], [-2.38, 5.5, 30.73], [-11.55, 1.86, 7.14], [-11.54, 5.47, 7.14], [-9.49, 1.77, 7.86], [-9.49, 5.55, 7.86], [-8.39, 3.66, 8.12], [-0.03, 3.66, 8.22], [-6.03, 7.33, 8.35], [-8.33, 7.33, 8.46], [-11.46, 3.67, 10.34], [-9.18, 3.67, 10.29], [-9.17, 7.33, 10.54], [-11.42, 7.33, 10.52], [-6.15, 1.87, 11.46], [-6.15, 5.47, 11.47], [-8.41, 1.86, 11.53], [-8.41, 5.47, 11.53], [-11.46, 1.84, 13.59], [-11.46, 5.5, 13.59], [-9.2, 1.82, 13.65], [-9.2, 5.51, 13.65], [-8.34, 3.67, 14.64], [-12.21, 3.67, 14.66], [-6.11, 0.0, 14.74], [-8.38, 0.0, 14.74], [-11.44, 3.67, 16.75], [-9.17, 3.67, 16.76], [-9.16, 0.0, 16.83], [-11.4, 0.0, 16.86], [-6.15, 1.85, 17.84], [-6.15, 5.49, 17.84], [-8.41, 1.83, 17.9], [-8.41, 5.51, 17.9], [-11.46, 1.84, 19.98], [-11.46, 5.5, 19.98], [-9.2, 1.82, 20.04], [-9.2, 5.51, 20.04], [-8.34, 3.67, 21.02], [-12.21, 3.67, 21.05], [-6.11, 0.0, 21.12], [-8.38, 0.0, 21.13], [-11.44, 3.67, 23.14], [-9.17, 3.67, 23.14], [-9.16, 0.0, 23.22], [-11.4, 0.0, 23.24], [-6.15, 1.85, 24.23], [-6.15, 5.49, 24.23], [-8.41, 1.83, 24.29], [-8.41, 5.51, 24.29], [-11.47, 1.81, 26.37], [-11.47, 5.53, 26.37], [-9.22, 1.81, 26.42], [-9.22, 5.52, 26.42], [-8.37, 3.67, 27.38], [-0.0, 3.67, 27.39], [-6.13, 7.34, 27.6], [-8.4, 0.0, 27.52], [-11.37, 3.67, 29.5], [-9.08, 3.69, 29.56], [-9.16, 7.33, 29.65], [-11.42, 7.33, 29.76], [-6.36, 1.86, 30.14], [-6.4, 5.47, 30.13], [-8.46, 1.82, 30.72], [-8.48, 5.53, 30.76], [-2.35, 6.51, 56.87], [-0.32, 5.25, 55.55], [-2.36, 1.28, 55.3], [-0.32, 0.17, 53.65], [-2.35, 3.79, 53.67], [-2.36, 6.14, 51.85], [-0.32, 2.63, 51.98], [-2.36, 1.27, 50.16], [-0.32, 4.94, 50.16], [-0.32, 0.05, 48.41], [-2.36, 3.72, 48.41], [-0.32, 2.49, 46.67], [-2.36, 6.16, 46.67], [-2.36, 1.27, 44.93], [-0.32, 4.94, 44.93], [-2.36, 3.72, 43.18], [-0.32, 0.05, 43.18], [-0.32, 2.49, 41.44], [-2.36, 6.16, 41.44], [-0.32, 4.94, 39.7], [-2.36, 1.27, 39.7], [-2.36, 3.73, 38.02], [-0.31, 7.25, 37.9], [-2.35, 6.12, 36.24], [-0.3, 2.35, 36.24], [-0.27, 4.76, 34.48], [-2.36, 1.25, 34.62], [-2.32, 3.5, 33.22], [-6.42, 6.51, 56.87], [-4.39, 5.25, 55.55], [-6.43, 1.28, 55.3], [-4.4, 0.17, 53.65], [-6.42, 3.79, 53.67], [-6.43, 6.14, 51.85], [-4.39, 2.63, 51.98], [-6.43, 1.27, 50.16], [-4.39, 4.94, 50.16], [-4.39, 0.05, 48.41], [-6.43, 3.72, 48.41], [-4.39, 2.49, 46.67], [-6.43, 6.16, 46.67], [-6.43, 1.27, 44.93], [-4.39, 4.94, 44.93], [-6.43, 3.72, 43.18], [-4.39, 0.05, 43.18], [-4.39, 2.49, 41.44], [-6.43, 6.16, 41.44], [-4.39, 4.94, 39.7], [-6.43, 1.27, 39.7], [-6.44, 3.74, 38.0], [-4.41, 7.26, 37.9], [-6.44, 6.08, 36.25], [-4.41, 2.35, 36.23], [-4.42, 4.73, 34.43], [-6.42, 1.22, 34.54], [-6.4, 3.4, 33.07], [-10.49, 6.51, 56.87], [-8.46, 5.25, 55.55], [-10.5, 1.28, 55.3], [-8.47, 0.17, 53.65], [-10.49, 3.79, 53.67], [-10.5, 6.14, 51.85], [-8.46, 2.63, 51.98], [-10.5, 1.27, 50.16], [-8.46, 4.94, 50.16], [-8.46, 0.05, 48.41], [-10.5, 3.72, 48.41], [-8.46, 2.49, 46.67], [-10.5, 6.16, 46.67], [-10.5, 1.27, 44.93], [-8.46, 4.94, 44.93], [-10.5, 3.72, 43.18], [-8.46, 0.05, 43.18], [-8.46, 2.49, 41.44], [-10.5, 6.16, 41.44], [-8.46, 4.94, 39.7], [-10.5, 1.27, 39.7], [-10.48, 3.73, 38.01], [-8.45, 7.28, 37.94], [-10.49, 6.09, 36.23], [-8.47, 2.33, 36.17], [-8.47, 4.64, 34.33], [-10.52, 1.22, 34.54], [-10.54, 3.4, 33.05]], "largest_force_eV_per_A": 0.016}, "notes_on_the_results": {"warnings": ["PbS's bare levels, and so the dipole, are those of its partly filled plane, and may be far from a real surface's. So may the line-up, where the crystals hardly bond.", "Spin–orbit coupling may close or invert PbS's gap, so its edges may be out by a few tenths of an eV.", "In r²SCAN's narrower gaps the two crystals' bands overlap, so charge that passes between them may make the offsets too small.", "The comparison with measurements had no search of the whole zone, and took every spin–orbit shift from r²SCAN, so it doesn't test how the edges of Cu₃AsS₄ and PbS are found here."]}, "run_times": ["structure search with the learned potential PET-MAD and D3 (212 atoms): 595 s on 16 vCPUs (AMD EPYC).", "r²SCAN+rVV10 potentials and edges of a bulk crystal in our DFT code, 2 runs (2 to 16 atoms): 5 to 9 s each on 16 vCPUs (AMD EPYC).", "HSE06 band edges of a bulk crystal in our DFT code, 2 runs (2 to 16 atoms): 8 to 26 s each on 16 vCPUs (AMD EPYC, Intel Xeon).", "r²SCAN+rVV10 relaxation of a slab in our DFT code, 3 runs (84 to 212 atoms): 106 to 801 s each on 16 vCPUs (AMD EPYC, Intel Xeon).", "r²SCAN+rVV10 single point of a slab in our DFT code, 3 runs (84 to 212 atoms): 76 to 520 s each on 16 vCPUs (AMD EPYC).", "HSE06 band edges of Cu₃AsS₄, at listed points and over the zone, in our DFT code (16 atoms): 23 s on 16 vCPUs (AMD EPYC).", "HSE06 band edges of Cu₃AsS₄ over the zone, without and with spin–orbit coupling, each started from r²SCAN, in our DFT code (16 atoms): 252 s on 16 vCPUs (Intel Xeon).", "HSE06 band edges of PbS, at listed points and over the zone, in our DFT code (2 atoms): 9 s on 16 vCPUs (AMD EPYC).", "HSE06 band edges of PbS over the zone, without and with spin–orbit coupling, each started from r²SCAN, in our DFT code (2 atoms): 54 s on 16 vCPUs (Intel Xeon)."]}